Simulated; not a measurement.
{"subject": "Segregation of Ga to the Σ7 (321)[-111] symmetric tilt boundary of Al (fcc)", "series": ["Guests at the Σ7 (321)[-111] symmetric tilt boundary of Al (fcc), in which the guest changes", "Ga at the grain boundaries of Al (fcc), in which the boundary changes", "Ga at the Σ7 (321)[-111] symmetric tilt boundary of fcc metals, in which the host changes"], "method": "Plane-wave PAW r²SCAN, at a cutoff of 360 eV, with no spin–orbit coupling, zero-point energy or entropy. The periodic cell has 208 sites and one guest for every 1.19 nm² of the boundary, 10.2 Å from its images. Its size is fixed, and its second boundary, whose atoms are held, is 14.3 Å away. The learned potential PET-MAD proposed forms at the boundary from 29 starts. r²SCAN relaxed 8 of those forms, mostly the likeliest to be lowest. The perfect crystal, in a cell of 256 sites, was searched likewise. The starts had the guest both on sites and in holes, and an atom that it replaces goes to the perfect crystal. A guest beside a vacancy wasn't tried, and a large one may lie lower there. Relaxations ran to 0.015 eV/Å, looser than the program's default, on 4 k-points with a Gaussian smearing of 0.25 eV. Each energy is a single point on 17 k-points, at a smearing of 0.15 eV, with a search for lower electronic states, extrapolated to no smearing. In those the program solves a few k-points and interpolates to the rest, which isn't its default, and the search's trials take a coarser mesh. The other cells' meshes are about as dense. The other methods are such single points on r²SCAN's lowest structures, scaled to their own volume of Al: PBEsol (300 eV, lengths × 1.0048) and RPBE (300 eV, lengths × 1.0177). Neighbours are an element's atoms up to 1.25 times as far as its nearest. A Bader charge is left out where the program warned that the basins are ill-defined. A segregation energy is a form's energy less that of the guest's lowest form in the perfect crystal, so a negative one means that the boundary binds it. Whether the guest would dissolve or precipitate isn't tested.", "known_errors": "In our tests on 14 cases in metals, twice the area moved the lowest segregation energy by 0.04 eV on average (6% of the mean size, and at most 0.20 eV), and the change in the work of separation by 0.05 eV on average (5% of the mean size, and at most 0.39 eV). Harder searches on other potentials found a form over 0.05 eV lower, in the bulk or at the boundary, in none of 40 random cases, and on the faces in 1 of 40.", "lab_check": "This sort missed its lab check, of segregation energies in metals. Differences between guests' enthalpies in one metal were off by 0.43 eV, or 139% of their measured size. The median of three of our higher-energy boundaries stood for a polycrystal. Ours is the lowest site's energy at 0 K, while a measurement is made hot, and averages over many sites.", "clean_boundary": {"method": "r²SCAN", "crystal": "fcc", "sigma": 7, "disorientation_deg": 38.21, "energy_J_m2": 0.642, "excess_volume_A": 0.44, "work_of_separation_J_m2": 1.57, "roomiest_hole_radius_A": 2.24, "roomiest_hole_radius_in_the_bulk_A": 2.0, "repeat_in_coincidence_cells": 1, "found_by": "A search of 1,942 trials on interatomic potentials, ranked by the learned PET-MAD, varied the grains' slide, the boundary's number of atoms and its repeat, at the crystal's composition. r²SCAN relaxed the lowest candidates, and this is the lowest of those that ended soundly, or the simplest that ties with it."}, "in_the_perfect_crystal": [{"form": "in place of Al", "r²SCAN": {"site_without_the_guest": {"neighbours": "12 Al at a mean 2.82 Å", "Voronoi_volume_A3": 15.9}, "guest_to_neighbours_A": {"Al": [2.83, 2.83, 2.83, 2.83, 2.83, 2.83, 2.83, 2.83, 2.83, 2.83, 2.83, 2.83]}, "guest_Voronoi_volume_A3": 16.1, "largest_move_of_the_host_A": 0.01}}], "at_the_boundary": [{"form": "in place of Al, 0.5 Å from the plane", "such_places_per_nm2": 3.35, "r²SCAN": {"site_without_the_guest": {"neighbours": "10 Al at a mean 2.78 Å", "Voronoi_volume_A3": 16.3}, "guest_to_neighbours_A": {"Al": [2.58, 2.65, 2.68, 2.7, 2.7, 2.71, 2.77, 2.82, 3.08]}, "guest_Voronoi_volume_A3": 16.4, "largest_move_of_the_host_A": 0.09, "segregation_energy_eV": -0.29}}, {"form": "in place of Al, 1.2 Å from the plane", "such_places_per_nm2": 3.35, "r²SCAN": {"site_without_the_guest": {"neighbours": "10 Al at a mean 2.82 Å", "Voronoi_volume_A3": 17.3}, "guest_to_neighbours_A": {"Al": [2.67, 2.69, 2.7, 2.74, 2.74, 2.78, 2.92, 2.94, 3.0, 3.22]}, "guest_Voronoi_volume_A3": 17.6, "largest_move_of_the_host_A": 0.11, "segregation_energy_eV": -0.23}}, {"form": "in place of Al, 0.7 Å from the plane", "such_places_per_nm2": 3.35, "r²SCAN": {"site_without_the_guest": {"neighbours": "11 Al at a mean 2.84 Å", "Voronoi_volume_A3": 16.9}, "guest_to_neighbours_A": {"Al": [2.66, 2.7, 2.71, 2.72, 2.76, 2.81, 2.84, 2.84, 3.04, 3.08, 3.32]}, "guest_Voronoi_volume_A3": 17.0, "largest_move_of_the_host_A": 0.11, "segregation_energy_eV": -0.2}}, {"form": "in place of Al, 1.8 Å from the plane", "such_places_per_nm2": 3.35, "r²SCAN": {"site_without_the_guest": {"neighbours": "11 Al at a mean 2.81 Å", "Voronoi_volume_A3": 16.3}, "guest_to_neighbours_A": {"Al": [2.58, 2.71, 2.72, 2.72, 2.76, 2.79, 2.83, 2.84, 2.86, 3.1, 3.22]}, "guest_Voronoi_volume_A3": 16.5, "largest_move_of_the_host_A": 0.1, "segregation_energy_eV": -0.18}}, {"form": "in place of Al, 1.0 Å from the plane (the roomiest site)", "such_places_per_nm2": 3.35, "r²SCAN": {"site_without_the_guest": {"neighbours": "12 Al at a mean 2.96 Å", "Voronoi_volume_A3": 18.7}, "guest_to_neighbours_A": {"Al": [2.78, 2.8, 2.82, 2.88, 2.89, 2.92, 2.95, 2.98, 3.11, 3.2, 3.21, 3.26]}, "guest_Voronoi_volume_A3": 19.0, "largest_move_of_the_host_A": 0.05, "segregation_energy_eV": -0.16}}, {"form": "in place of Al, 0.7 Å from the plane", "such_places_per_nm2": 3.35, "r²SCAN": {"site_without_the_guest": {"neighbours": "12 Al at a mean 2.92 Å", "Voronoi_volume_A3": 17.7}, "guest_to_neighbours_A": {"Al": [2.7, 2.7, 2.7, 2.88, 2.93, 2.94, 2.95, 2.97, 3.0, 3.0, 3.09]}, "guest_Voronoi_volume_A3": 17.9, "largest_move_of_the_host_A": 0.08, "segregation_energy_eV": -0.13}}, {"form": "in place of Al, 3.4 Å from the plane (the tightest site)", "such_places_per_nm2": 3.35, "r²SCAN": {"site_without_the_guest": {"neighbours": "12 Al at a mean 2.82 Å", "Voronoi_volume_A3": 15.9}, "guest_to_neighbours_A": {"Al": [2.78, 2.79, 2.79, 2.81, 2.82, 2.83, 2.84, 2.85, 2.86, 2.88, 2.88, 2.91]}, "guest_Voronoi_volume_A3": 16.1, "largest_move_of_the_host_A": 0.05, "segregation_energy_eV": -0.01}}], "lowest_form": {"segregation_energy_eV": {"r²SCAN": -0.29, "PBEsol": -0.21, "RPBE": -0.19}, "agreement": "The methods agree on the sign. In r²SCAN, PBEsol and RPBE the boundary binds the guest. They span 0.10 eV, or 34% of the largest."}, "cohesion": {"method": "The cell is parted at the weakest cut that was found for the clean boundary (others may be as weak) by 13 Å of vacuum, with a dipole correction, and relaxed. The change in the work of separation is the guest's energy on the faces less that in its lowest form at the boundary (Rice and Wang's measure), so a positive one strengthens it and a negative one embrittles it. This is ideal brittle parting, with no plasticity, and it matters only as far as the guest gathers there. r²SCAN relaxed 3 of the potential's forms on the faces.", "lab_check": "This sort passed its lab check, of the sign of a guest's effect on cohesion in metals. Most of those measurements are loose, and the size of the change is unchecked.", "with_the_guest_in_its_lowest_form_on_or_just_under_either_face": {"form": "in place of Al, in the outermost plane of a face", "r²SCAN": {"site_without_the_guest": {"neighbours": "6 Al at a mean 2.76 Å"}, "guest_to_neighbours_A": {"Al": [2.74, 2.75, 2.76, 2.77, 2.77, 2.8]}, "largest_move_of_the_host_A": 0.03, "guest_Bader_charge_e": -0.64, "change_in_work_function_eV": 0.03, "segregation_energy_eV": -0.55}, "change_in_work_of_separation_eV_per_guest": {"r²SCAN": -0.26, "PBEsol": -0.23, "RPBE": -0.34}, "at_this_coverage": {"r²SCAN": {"J_m2": -0.03, "percent_of_the_clean_work": -2.2}}, "agreement": "The methods agree on the sign. In r²SCAN, PBEsol and RPBE it lowers the work of separation of the boundary. They span 0.11 eV, or 32% of the largest."}, "with_the_guest_left_where_that_cut_finds_it": "the same form"}, "structure": {"about": "The lowest form at the boundary, relaxed in r²SCAN, in Å, from the guest outwards. The boundary is normal to z.", "cell": [[9.225, -4.315, 0.0], [9.225, 8.629, 0.0], [0.0, 0.0, 28.639]], "atoms": "Ga 0.00 0.00 0.00; Al -0.55 0.95 -2.34; Al -0.08 0.95 2.47; Al -0.59 -1.99 -1.69; Al -0.10 -1.92 1.89; Al -0.16 2.69 0.15; Al 2.16 -1.62 0.12; Al 2.41 1.26 0.49; Al -2.41 -0.37 1.42; Al -2.79 -0.42 -1.24; Al 1.76 -0.60 -2.66; Al 2.20 -0.61 2.90; Al -2.24 -3.07 0.50; Al -2.40 2.39 1.91; Al -2.90 2.27 -1.72; Al 1.74 2.11 -3.34; Al 4.19 -0.42 -1.23; Al 1.74 -3.32 -2.37; Al 1.88 3.89 -1.22; Al -0.54 -0.97 -4.38; Al -0.57 3.71 -2.59; Al 2.21 2.12 3.48; Al -0.09 -0.95 4.56; Al -0.11 3.70 2.90; Al 2.22 -3.36 2.46; Al -4.54 1.24 0.49; Al -2.40 0.58 4.05; Al 2.21 3.95 1.44; Al 4.51 -0.37 1.43; Al -2.40 -2.19 3.48; Al -2.88 0.55 -3.90; Al -0.43 -4.71 -1.22; Al 2.25 -4.34 -0.02; Al -0.10 -4.68 1.43; Al -2.86 -2.20 -3.34; Al 4.02 2.27 -1.73; Al -4.79 -1.64 0.14; Al -0.56 1.84 -4.95; Al -0.58 -3.75 -3.88; Al -0.09 1.84 5.11; Al 4.53 2.39 1.91; Al -0.10 -3.73 4.05; Al -4.73 -0.61 2.90; Al 0.07 5.56 0.50; Al 4.05 0.56 -3.90; Al 4.06 -2.20 -3.35; Al 1.74 0.27 -5.47; Al 1.75 -2.48 -4.96; Al -5.21 -0.59 -2.61; Al 2.21 0.28 5.63; Al 2.21 -2.48 5.10; Al 4.52 0.58 4.05; Al 4.52 -2.20 3.48; Al -2.40 3.36 4.56; Al -2.41 -4.93 2.90; Al -2.84 3.35 -4.39; Al 4.57 4.27 -0.02; Al -2.88 -4.90 -2.60; Al -4.69 -3.37 2.46; Al 1.72 4.87 -3.89; Al -5.17 -3.34 -2.37; Al 2.21 4.89 4.05; Al -2.39 -1.26 6.17; Al -2.86 -1.27 -6.01; Al 4.07 3.35 -4.39; Al 6.37 0.98 -2.37; Al 6.87 -0.04 -0.02; Al 1.75 3.05 -6.00; Al -0.56 -0.03 -7.07; Al -0.57 -2.81 -6.54; Al -0.57 4.58 -5.46; Al 2.22 3.05 6.17; Al -0.09 -0.03 7.25; Al 4.52 3.37 4.57; Al -0.10 4.59 5.63; Al -0.09 -2.80 6.71; Al -2.40 1.51 6.71; Al 6.77 2.68 0.13; Al -2.87 1.50 -6.55; Al -2.41 -4.04 5.63; Al 6.85 0.95 2.47; Al -4.71 0.28 5.63; Al 4.07 -1.27 -6.01; Al -4.70 -2.48 5.11; Al -2.87 -4.05 -5.46; Al -7.02 -1.93 1.91; Al -5.18 0.27 -5.46; Al -5.18 -2.47 -4.96; Al 4.53 -1.26 6.17; Al 4.05 1.50 -6.55; Al 1.75 -1.57 -7.62; Al -7.52 -2.04 -1.71; Al -0.56 2.75 -7.61; Al -0.55 -5.58 -6.00; Al 4.52 1.51 6.71; Al 2.22 -1.56 7.78; Al -0.09 2.75 7.78; Al 6.36 1.84 -4.96; Al -0.09 -5.58 6.17; Al -7.01 -0.95 4.56; Al 1.74 1.21 -8.15; Al 1.74 -4.35 -7.08; Al 2.21 1.21 8.32; Al -7.47 -0.97 -4.38; Al 6.83 1.84 5.11; Al 2.22 -4.34 7.25; Al -2.86 -0.33 -8.69; Al -2.87 -3.11 -8.15; Al -2.39 -0.33 8.87; Al -2.41 -3.11 8.32; Al 4.05 4.29 -7.08; Al -4.70 -1.56 7.78; Al -5.17 -1.57 -7.62; Al -0.56 -1.89 -9.22; Al 6.36 -0.03 -7.08; Al 8.67 2.12 -3.33; Al -0.09 -1.91 9.37; Al 4.52 4.29 7.25; Al 4.06 -0.33 -8.69; Al -4.71 1.21 8.32; Al 1.75 3.98 -8.69; Al -5.18 1.21 -8.15; Al -0.56 0.90 -9.76; Al -0.57 5.52 -8.15; Al -0.56 -4.64 -8.69; Al -2.87 2.43 -9.21; Al 6.83 -0.03 7.25; Al -2.39 2.41 9.36; Al 4.53 -0.33 8.87; Al 2.23 3.98 8.87; Al -0.10 0.90 9.94; Al -0.10 5.52 8.32; Al 9.13 2.12 3.48; Al -0.08 -4.64 8.87; Al -7.01 -2.80 6.71; Al 6.36 2.75 -7.62; Al -7.48 -2.81 -6.54; Al 4.05 2.43 -9.22; Al 1.74 -0.63 -10.27; Al 1.74 -3.42 -9.76; Al 4.52 2.41 9.36; Al 2.24 -0.62 10.43; Al 6.83 2.75 7.78; Al 2.20 -3.41 9.94; Al -0.56 3.69 -10.26; Al -0.07 3.69 10.43; Al 1.75 2.15 -10.84; Al 2.22 2.13 10.99; Al -2.87 -2.17 -10.84; Al -4.68 -0.62 10.43; Al -2.39 -2.19 10.99; Al -5.18 -0.63 -10.27; Al -4.72 -3.41 9.94; Al -5.18 -3.42 -9.76; Al 6.36 0.90 -9.76; Al -2.87 -4.94 -10.27; Al 4.05 -2.17 -10.84; Al -2.37 -4.93 10.43; Al -2.85 0.56 -11.42; Al -7.01 -1.91 9.36; Al -0.58 -0.99 -11.85; Al -2.38 0.52 11.73; Al -0.08 -1.05 11.96; Al -7.48 -1.89 -9.21; Al -0.54 -3.75 -11.42; Al 4.53 -2.19 10.98; Al 6.81 0.90 9.94; Al 4.07 0.56 -11.42; Al -0.07 -3.79 11.73; Al 1.76 4.88 -11.42; Al -0.56 1.88 -12.42; Al 4.54 0.52 11.73; Al -2.39 3.27 11.96; Al -2.88 3.32 -11.85; Al -0.04 1.98 12.61; Al 1.74 -2.44 -12.42; Al 2.23 4.84 11.73; Al 4.03 3.32 -11.85; Al 1.75 0.32 -12.89; Al 2.27 -2.34 12.61; Al 4.53 3.27 11.96; Al 2.09 0.35 13.10; Al -4.65 -2.34 12.61; Al -5.18 -2.44 -12.42; Al -0.56 4.64 -12.89; Al -2.86 -3.99 -12.89; Al -5.17 0.32 -12.89; Al -7.00 -1.05 11.96; Al -0.22 4.66 13.10; Al -2.53 -3.97 13.10; Al -4.83 0.35 13.10; Al 8.67 2.15 -10.84; Al -7.50 -0.99 -11.85; Al 6.35 1.88 -12.42; Al -3.04 -1.29 -13.82; Al 1.57 3.02 -13.82; Al -0.61 -0.02 14.29; Al 3.88 -1.29 -13.82; Al 9.14 2.13 10.98; Al -0.50 -2.73 -14.19; Al 6.88 1.98 12.61; Al -2.81 1.58 -14.19; Al 4.11 1.58 -14.19; Al -0.73 -5.61 -13.82; Al 1.69 -4.33 14.29; Al 4.00 4.30 14.29; Al 6.31 -0.02 14.29; Al -7.42 -2.73 -14.19"}, "run_times": ["relaxations with the learned potential PET-MAD, which propose the guest's sites, 3 runs (208 to 256 atoms): 167 to 264 s each on 16 vCPUs (AMD EPYC).", "r²SCAN relaxation, 20 runs (208 to 257 atoms): 46 to 104 s each on 8 vCPUs (AMD EPYC).", "r²SCAN single point, with a search for lower electronic states, in the DFT code, 6 runs (208 to 256 atoms): 18 to 24 s each on one H200.", "r²SCAN single point, with a search for lower electronic states, in the DFT code (256 atoms): 93 s on 32 vCPUs (AMD EPYC).", "PBEsol stresses of the perfect crystal, for its lattice, in the DFT code (1 atoms): 4 s on 16 vCPUs (AMD EPYC).", "PBEsol single point, with a search for lower electronic states, in the DFT code (256 atoms): 57 s on 32 vCPUs (AMD EPYC).", "PBEsol single point, with a search for lower electronic states, in the DFT code, 3 runs (208 to 256 atoms): 17 to 21 s each on one H200.", "RPBE stresses of the perfect crystal, for its lattice, in the DFT code (1 atoms): 4 s on 16 vCPUs (AMD EPYC).", "RPBE single point, with a search for lower electronic states, in the DFT code (256 atoms): 54 s on 32 vCPUs (AMD EPYC).", "RPBE single point, with a search for lower electronic states, in the DFT code, 3 runs (208 to 256 atoms): 19 to 23 s each on one H200.", "r²SCAN single point, with a search for lower electronic states, in the DFT code, 3 runs (208 atoms): 20 to 26 s each on one H100.", "PBEsol single point, with a search for lower electronic states, in the DFT code, 2 runs (208 atoms): 102 to 125 s each on 16 vCPUs (AMD EPYC).", "RPBE single point, with a search for lower electronic states, in the DFT code, 2 runs (208 atoms): 104 to 125 s each on 16 vCPUs (AMD EPYC).", "r²SCAN single point, with a search for lower electronic states, in the DFT code, 3 runs (208 atoms): 269 to 400 s each on 16 vCPUs (AMD EPYC)."]}